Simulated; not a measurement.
{"material": "Fm-3m Ir(111) on R-3m GeSb₂Te₄(0001)", "family": "metals on semiconductors and insulators", "design": {"substrate": "GeSb2Te4", "film": "Ir", "fit": 1}, "method": "One abrupt interface between two stoichiometric slabs in vacuum, at 0 K, with the film strained to the substrate. Indices are on the axes of each space group's standard setting. Each crystal was relaxed beforehand in r²SCAN+rVV10 in VASP. The learned potential PET-MAD ranked its faces and endings, and with D3 chose the arrangement, and but for magnetic metals and some other magnets set the film's thinning and inner displacements and each slab's far face, which DFT holds as they are. r²SCAN+rVV10 in our DFT code (PAW, 480 eV, dipole correction) relaxed up to 6 Å on each side of the interface, and the same atoms of each slab alone, for up to three pairs of endings. The values are those of the pair with the highest work of separation less the cost of its two cuts, which is the potential's less what the bare slabs gain in DFT. Band edges are those of the unstrained bulk crystals in HSE06, plus any spin–orbit shift, lined up by the atoms' potentials in each slab's middle, and followed to the interface along any field there. The spin–orbit shifts of GeSb₂Te₄ are HSE06's own, on that build. They're how far the whole zone's edges move, against the mean potential, when the coupling is turned on.", "check_against_measurements": {"summary": "The barriers were compared with published measurements on 249 pairs, whatever face was measured and with a pair's two barriers related by its measured gap, and were 0.45 eV off for electrons and 0.53 for holes (root mean square), with the largest misses on wide gaps. Their differences between two substrates under one metal beat predicting none, though for electrons only narrowly without the gaps of over 5 eV, but those between two metals on one substrate didn't: they were 0.44 eV off against 0.38, though 70% of those measured at 0.2 eV or more had the right sign. The works were compared with those of 62 pairs, mostly from liquid drops on ceramics or glass and then raised by 28% (the median by which the solid metals' calculated surface energies exceed their liquids' measured surface tensions), and were 0.76 J/m² too high on average, most of all on nitrides, SiC and diamond, and their differences were worse than predicting none (1.04 against 0.54 J/m²). The dipole is unchecked. Where two metals' barriers were calculated to differ by 0.65 eV or more, the measured difference was typically a third of that, so a ranking of metals is the calculation's, and may not hold in real contacts. The 25 electron barriers that were calculated at 0.6 eV or less, with 1.5 eV or more for holes, were 0.5 eV too low on average. About a fifth of the library was added after this comparison: most of its magnets, ordered alloys and semimetals, every crystal of over 24 atoms, and those with Pr, Nd or a noble gas. Eleven electron barriers with those metals, seven of them Cr's, were then 0.77 eV off, or 0.43 without Cr on BN, which was 2.2 eV too low. Three more were stopped unfinished.", "properties": {"electron barrier": {"bar": "missed, with an error in a change of substrate of 0.63 eV, against a bar of 0.40 and 1.31 for predicting no change", "least_change_taken_as_resolved": "0.65 eV"}, "hole barrier": {"bar": "missed, with an error in a change of substrate of 0.80 eV, against a bar of 0.40 and 1.71 for predicting no change", "least_change_taken_as_resolved": "0.8 eV"}}, "failed": {"a barrier's change between two metals on one substrate": "an error of 0.44 eV, against a bar of 0.40 and 0.38 for predicting no change", "work of separation": "an error in a change of 1.04 J/m², against a bar of 0.45 and 0.54 for predicting no change"}}, "known_limit": "Against measurements of liquid metals on crystals with a gap, this method's works of separation did worse than predicting no change. They are those of ideal, clean faces, and can be many times the measured ones, above all on diamond, SiC and nitrides. Our DFT code often warns that a k-mesh, which is shifted off Γ, lacks the crystal's symmetry. For 107 bulk crystals with that warning, the HSE06 gaps were within 0.1 eV of VASP's. Its effect on the slabs is untested.", "warnings": ["GeSb₂Te₄ is a small ordered cell, which stands for a crystal whose mixed atoms are usually disordered. Its gap and band edges may differ from a random one's by a few tenths of an eV.", "Nothing tests how far the two crystals would react in time, or whether this interface could be grown. Other faces, endings or oxygen contents can give very different values."], "caution": "Some of these results are doubtful; see the notes after them.", "substrate": {"formula": "GeSb2Te4", "space_group": "R-3m", "lattice_lengths_A": [4.26, 4.26, 41.25], "face": "(0001)", "cells_in_the_ending": 1, "outer_planes_before_relaxing": "Te, Sb at 1.7 Å", "on_the_relaxed_bare_face": "each element's outermost atom lies at a depth of 0.0 Å for Te, 1.7 Å for Sb and 5.4 Å for Ge", "hse06_gap_eV": 0.12, "r2scan_rvv10_gap_without_spin_orbit_coupling_eV": 0.31, "spin_orbit_coupling_included": true, "bare_ionisation_energy_eV": 4.57, "bare_electron_affinity_eV": 4.44}, "film": {"formula": "Ir", "space_group": "Fm-3m", "lattice_lengths_A": [3.833, 3.833, 3.833], "face": "(111)", "cells_in_the_ending": 1, "outer_planes_before_relaxing": "Ir, Ir at 2.2 Å", "note": "The lattice lengths are the unstrained crystal's, and the bare levels the strained film's.", "bare_work_function_eV": 5.56}, "fit": "7 cells of Ir(111) on 3 of GeSb₂Te₄(0001), with [12-3] along [10-10], in 47.1 Å² and 84 atoms; the film is strained by +2.9% and +2.9% in the plane and −1.2% along its normal", "values": {"electron_barrier_eV": 0.01, "hole_barrier_eV": 0.11, "work_of_separation_J_per_m2": 1.74, "shortest_distance_across_A": 2.57, "interface_dipole_eV": 1.1}, "standard_errors": {}, "definitions": {"electron_barrier_eV": "The substrate's conduction edge less the Fermi level.", "hole_barrier_eV": "The Fermi level less the substrate's valence edge.", "work_of_separation_J_per_m2": "The energy to part the interface into two relaxed slabs, with the film still strained.", "shortest_distance_across_A": "The shortest distance between an atom of the substrate and one of the film.", "interface_dipole_eV": "How far joining raises the film's levels against the substrate's, from where a common vacuum level puts them."}, "search": ["the learned potential PET-MAD, with D3's dispersion, relaxed 32 placings, and has a work of separation of 1.71 J/m² for this one", "GeSb₂Te₄ ends, before relaxing and in one cell of its face, in Te, Sb at 1.7 Å"], "other_endings": [], "bonding": "shortest distance across 2.57 Å (Ir–Te, the film's atom first); contacts within 1.17 times their covalent radii and 0.7 Å of both atoms' shortest: Ir–Te 14.8 per nm² at 2.57–2.71 Å", "structure": {"cell_A": [[0.0, 7.378, 0.0], [-6.39, -3.689, 0.0], [0.0, 0.0, 51.2]], "symbols": "Te Sb Te Ge Te Sb Te Te Sb Te Ge Te Sb Te Te Sb Te Ge Te Sb Te Te Sb Te Ge Te Sb Te Te Sb Te Ge Te Sb Te Te Sb Te Ge Te Sb Te Ir Ir Ir Ir Ir Ir Ir Ir Ir Ir Ir Ir Ir Ir Ir Ir Ir Ir Ir Ir Ir Ir Ir Ir Ir Ir Ir Ir Ir Ir Ir Ir Ir Ir Ir Ir Ir Ir Ir Ir Ir Ir", "substrate_atoms": 42, "positions_from_the_learned_potential_A": [[-4.26, 2.46, 6.73], [-2.12, 1.23, 8.43], [-4.26, 0.0, 10.44], [-4.26, 2.46, 12.1], [-2.13, 1.23, 13.79], [-2.13, 3.69, 15.8], [-4.26, 2.46, 17.5], [-2.13, 1.23, 20.45], [-4.26, 0.0, 22.15], [-4.26, 2.46, 24.16], [-2.13, 1.23, 25.85], [-2.07, 3.7, 27.53], [-4.23, 2.47, 29.48], [-2.13, 1.23, 31.46], [-6.39, -1.23, 6.73], [-4.25, 4.92, 8.43], [-6.39, -3.69, 10.44], [-6.39, -1.23, 12.1], [-4.26, 4.92, 13.79], [-4.26, -0.0, 15.8], [-6.39, -1.23, 17.5], [-4.26, -2.46, 20.45], [-6.39, -3.69, 22.15], [-6.39, -1.23, 24.16], [-4.26, -2.46, 25.85], [-4.3, 0.04, 27.53], [-0.01, 2.42, 29.48], [-4.26, 4.91, 31.5], [-2.13, 6.15, 6.73], [-6.38, 1.23, 8.43], [-2.13, 3.69, 10.44], [-2.13, 6.15, 12.1], [-0.0, 4.92, 13.79], [-0.0, 7.38, 15.8], [-2.13, 6.15, 17.5], [-0.0, 4.92, 20.45], [-2.13, 3.69, 22.15], [-2.13, -1.23, 24.16], [-0.0, 4.92, 25.85], [-0.02, 7.32, 27.53], [-2.17, -1.22, 29.48], [-0.0, 4.92, 31.05], [-3.96, -0.88, 44.47], [-2.44, -0.35, 42.35], [-3.66, 0.7, 40.17], [-3.95, -0.88, 37.95], [-2.43, -0.36, 35.8], [-3.67, 0.7, 33.64], [-5.78, -2.99, 44.47], [-4.26, 4.92, 42.35], [-5.48, -1.41, 40.17], [-5.79, -2.98, 37.95], [-4.26, -2.46, 35.81], [-5.48, -1.39, 33.64], [-3.04, 3.86, 44.47], [-1.53, 4.39, 42.35], [-2.74, 5.44, 40.17], [-3.05, 3.86, 37.95], [-1.52, 4.39, 35.78], [-2.73, 5.44, 33.64], [-1.22, 5.97, 44.47], [-6.09, 2.81, 42.35], [-0.92, 0.17, 40.17], [-1.22, 5.98, 37.96], [-6.09, 2.8, 35.78], [-0.92, 0.17, 33.64], [-4.87, 1.75, 44.47], [-3.35, 2.28, 42.35], [-4.57, 3.34, 40.17], [-4.87, 1.75, 37.96], [-3.36, 2.28, 35.8], [-4.58, 3.33, 33.64], [-2.13, 1.23, 44.47], [-0.61, 1.75, 42.35], [-1.83, 2.81, 40.17], [-2.13, 1.23, 37.96], [-0.61, 1.76, 35.79], [-1.83, 2.82, 33.64], [-0.31, 3.33, 44.47], [-5.18, 0.17, 42.35], [-0.01, 4.92, 40.17], [-0.32, 3.33, 37.96], [-5.18, 0.18, 35.78], [-0.01, 4.92, 33.62]], "relaxed_positions_A": [[-4.26, 2.46, 6.73], [-2.12, 1.23, 8.43], [-4.26, 0.0, 10.44], [-4.26, 2.46, 12.1], [-2.13, 1.23, 13.79], [-2.13, 3.69, 15.8], [-4.26, 2.46, 17.5], [-2.13, 1.23, 20.45], [-4.26, 0.0, 22.15], [-4.26, 2.46, 24.16], [-2.13, 1.23, 25.85], [-2.1, 3.68, 27.51], [-4.22, 2.48, 29.52], [-2.14, 1.23, 31.49], [-6.39, -1.23, 6.73], [-4.25, 4.92, 8.43], [-6.39, -3.69, 10.44], [-6.39, -1.23, 12.1], [-4.26, 4.92, 13.79], [-4.26, 0.0, 15.8], [-6.39, -1.23, 17.5], [-4.26, -2.46, 20.45], [-6.39, -3.69, 22.15], [-6.39, -1.23, 24.16], [-4.26, -2.46, 25.85], [-4.26, 0.03, 27.51], [-0.01, 2.4, 29.53], [-4.27, 4.91, 31.5], [-2.13, 6.15, 6.73], [-6.38, 1.23, 8.43], [-2.13, 3.69, 10.44], [-2.13, 6.15, 12.1], [0.0, 4.92, 13.79], [0.0, 7.38, 15.8], [-2.13, 6.15, 17.5], [0.0, 4.92, 20.45], [-2.13, 3.69, 22.15], [-2.13, -1.23, 24.16], [0.0, 4.92, 25.85], [-0.03, 7.36, 27.51], [-2.18, -1.2, 29.53], [-0.01, 4.92, 31.06], [-3.96, -0.88, 44.46], [-2.44, -0.36, 42.34], [-3.66, 0.7, 40.17], [-3.95, -0.88, 37.97], [-2.44, -0.36, 35.8], [-3.67, 0.71, 33.66], [-5.78, -2.99, 44.46], [-4.27, 4.92, 42.34], [-5.48, -1.41, 40.17], [-5.78, -2.98, 37.97], [-4.27, -2.46, 35.81], [-5.48, -1.39, 33.65], [-3.05, 3.86, 44.46], [-1.53, 4.39, 42.34], [-2.75, 5.44, 40.17], [-3.05, 3.86, 37.97], [-1.53, 4.39, 35.8], [-2.73, 5.43, 33.65], [-1.22, 5.97, 44.46], [-6.09, 2.81, 42.34], [-0.92, 0.17, 40.17], [-1.22, 5.97, 37.97], [-6.09, 2.81, 35.8], [-0.92, 0.16, 33.66], [-4.87, 1.75, 44.46], [-3.35, 2.28, 42.34], [-4.57, 3.34, 40.17], [-4.87, 1.75, 37.97], [-3.36, 2.28, 35.8], [-4.59, 3.33, 33.66], [-2.13, 1.23, 44.46], [-0.61, 1.75, 42.34], [-1.83, 2.81, 40.17], [-2.13, 1.23, 37.98], [-0.61, 1.75, 35.8], [-1.82, 2.81, 33.66], [-0.31, 3.33, 44.46], [-5.18, 0.17, 42.34], [-0.01, 4.92, 40.17], [-0.31, 3.33, 37.97], [-5.18, 0.17, 35.8], [-0.01, 4.92, 33.62]], "largest_force_eV_per_A": 0.015}, "notes_on_the_results": {"warnings": ["Spin–orbit coupling may close or invert GeSb₂Te₄'s gap, so its edges may be out by a few tenths of an eV.", "The comparison with measurements had no search of the whole zone, and took every spin–orbit shift from r²SCAN, so it doesn't test how the edges of GeSb₂Te₄ are found here."]}, "run_times": ["structure search with the learned potential PET-MAD and D3 (84 atoms): 96 s on 16 vCPUs (AMD EPYC).", "r²SCAN+rVV10 potentials and edges of a bulk crystal in our DFT code (7 atoms): 18 s on 16 vCPUs (Intel Xeon).", "HSE06 band edges of a bulk crystal in our DFT code (7 atoms): 31 s on 16 vCPUs (AMD EPYC).", "r²SCAN+rVV10 relaxation of a slab in our DFT code, 3 runs (42 to 84 atoms): 50 to 562 s each on 16 vCPUs (AMD EPYC, Intel Xeon).", "r²SCAN+rVV10 single point of a slab in our DFT code (84 atoms): 197 s on 60 vCPUs (Intel Xeon).", "r²SCAN+rVV10 single point of a slab in our DFT code, 2 runs (42 atoms): 69 to 85 s each on 16 vCPUs (AMD EPYC, Intel Xeon).", "HSE06 band edges of GeSb₂Te₄, at listed points and over the zone, in our DFT code (7 atoms): 35 s on 16 vCPUs (Intel Xeon).", "HSE06 band edges of GeSb₂Te₄ over the zone, without and with spin–orbit coupling, each started from r²SCAN, in our DFT code (7 atoms): 131 s on 16 vCPUs (Intel Xeon)."]}